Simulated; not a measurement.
{"material": "Pca2₁ HfO₂(110) on I4/mcm CsN₃(112)", "family": "junctions of semiconductors and insulators", "design": {"substrate": "CsN3", "film": "HfO2 Pca2_1", "fit": 1}, "method": "One abrupt interface between two stoichiometric slabs in vacuum, at 0 K, with the film strained to the substrate. Indices are on the axes of each space group's standard setting. Each crystal was relaxed beforehand in r²SCAN+rVV10 in VASP. The learned potential PET-MAD ranked its faces and endings, and with D3 chose the arrangement, and but for magnetic metals and some other magnets set the film's thinning and inner displacements and each slab's far face, which DFT holds as they are. r²SCAN+rVV10 in our DFT code (PAW, 480 eV, dipole correction) relaxed up to 6 Å on each side of the interface, and the same atoms of each slab alone, for up to three pairs of endings. The values are those of the pair with the highest work of separation less the cost of its two cuts, which is the potential's less what the bare slabs gain in DFT. Band edges are those of the unstrained bulk crystals in HSE06, plus any spin–orbit shift from r²SCAN in VASP, lined up by the atoms' potentials in each slab's middle, and followed to the interface along any field there.", "check_against_measurements": {"summary": "The valence offsets were compared with published measurements on 103 pairs, whatever face was measured, and the conduction offsets on 40, many of them derived from measured gaps. They were 0.91 and 0.93 eV off (root mean square). Half of the valence offsets were within 0.38 eV, but 19 missed by over 1 eV, and the worst by 3.9 eV. Sorted afterwards, those with a face that is said to be made neutral by a partly filled plane, or with a warning of a field, did no better than predicting no change, and those with a gap of over 6 eV were about 1.2 eV off. The work and the dipole are unchecked. About a fifth of the library was added after this comparison: most of its magnets, ordered alloys and semimetals, every crystal of over 24 atoms, and those with Pr, Nd or a noble gas.", "properties": {"valence offset": {"bar": "missed, with a mean error in a change of 0.92 eV, against a bar of 0.35 and 1.76 for predicting no change", "least_change_taken_as_resolved": "0.95 eV"}, "conduction offset": {"bar": "missed, with a mean error in a change of 0.70 eV, against a bar of 0.35 and 1.42 for predicting no change", "least_change_taken_as_resolved": "0.95 eV"}}}, "known_limit": "Our DFT code often warns that a k-mesh, which is shifted off Γ, lacks the crystal's symmetry. For 107 bulk crystals with that warning, the HSE06 gaps were within 0.1 eV of VASP's. Its effect on the slabs is untested.", "warnings": ["Nothing tests how far the two crystals would react in time, or whether this interface could be grown. Other faces, endings or oxygen contents can give very different values."], "caution": "Some of these results are doubtful; see the notes after them.", "substrate": {"formula": "CsN3", "space_group": "I4/mcm", "lattice_lengths_A": [6.496, 6.496, 7.977], "face": "(112)", "cells_in_the_ending": 1, "outer_planes_before_relaxing": "N, Cs₂N₄ at 0.8 Å, N at 1.6 Å", "on_the_relaxed_bare_face": "each element's outermost atom lies at a depth of 0.0 Å for N and 0.1 Å for Cs", "hse06_gap_eV": 5.4, "r2scan_rvv10_gap_without_spin_orbit_coupling_eV": 4.51, "spin_orbit_coupling_included": true, "bare_ionisation_energy_eV": 5.28, "bare_electron_affinity_eV": -0.12}, "film": {"formula": "HfO2", "space_group": "Pca2_1", "lattice_lengths_A": [5.223, 5.015, 5.037], "face": "(110)", "cells_in_the_ending": 1, "outer_planes_before_relaxing": "HfO₃, Hf at 0.4 Å, O at 0.9 Å, O at 1.3 Å", "on_the_relaxed_bare_face": "each element's outermost atom lies at a depth of 0.0 Å for O and 0.5 Å for Hf", "note": "The lattice lengths are the unstrained crystal's, and the bare levels the strained film's.", "hse06_gap_eV": 6.04, "r2scan_rvv10_gap_without_spin_orbit_coupling_eV": 4.95, "spin_orbit_coupling_included": true, "bare_ionisation_energy_eV": 7.28, "bare_electron_affinity_eV": 1.24}, "fit": "3 cells of HfO₂(110) on 2 of CsN₃(112), with [1-11] along [1-10], in 111.8 Å² and 276 atoms; the film is strained by +4.3% and −2.0% in the plane and −0.4% along its normal", "values": {"valence_offset_eV": -0.05, "conduction_offset_eV": 0.58, "work_of_separation_J_per_m2": 0.89, "shortest_distance_across_A": 2.28, "interface_dipole_eV": 1.94, "alignment": "between types I and II, as the two valence edges are nearly level"}, "standard_errors": {"valence_offset_eV": 0.05, "conduction_offset_eV": 0.05, "interface_dipole_eV": 0.05}, "definitions": {"valence_offset_eV": "The film's valence edge less the substrate's.", "conduction_offset_eV": "The film's conduction edge less the substrate's.", "work_of_separation_J_per_m2": "The energy to part the interface into two relaxed slabs, with the film still strained.", "shortest_distance_across_A": "The shortest distance between an atom of the substrate and one of the film.", "interface_dipole_eV": "How far joining raises the film's levels against the substrate's, from where a common vacuum level puts them.", "standard_errors": "Rough allowances for tied endings, a field in a slab, charge in r²SCAN's bands or a semimetal's gap on the k-mesh. They aren't statistical, and leave out the method's own error."}, "search": ["the learned potential PET-MAD, with D3's dispersion, relaxed 32 placings of 2 pairs of endings, and has a work of separation of 0.95 J/m² for this one", "CsN₃ ends, before relaxing and in one cell of its face, in N, Cs₂N₄ at 0.8 Å, N at 1.6 Å", "HfO₂ ends, before relaxing and in one cell of its face, in HfO₃, Hf at 0.4 Å, O at 0.9 Å, O at 1.3 Å"], "other_endings": ["in the same DFT with HfO₂ ending in O, Hf₂O at 0.6 Å, O₂ at 0.9 Å, HfO₃ at 2.4 Å, which ranks 0.18 J/m² behind: valence offset −0.31 eV, conduction offset +0.33 eV, dipole +1.94 eV and work of separation 0.84 J/m², with a bare ionisation energy of 7.53 eV for HfO₂ and Hf–N nearest across (its joined cell's furthest atom, of N, moved 1.56 Å; less sure, for a field in a slab and a rearranged joined cell)"], "bonding": "shortest distance across 2.28 Å (Hf–N, the film's atom first); contacts within 1.17 times their covalent radii and 0.7 Å of both atoms' shortest: Hf–N 3.6 per nm² at 2.28–2.38 Å, O–Cs 8.9 per nm² at 2.84–3.44 Å, Hf–Cs 1.8 per nm² at 3.38–3.39 Å", "structure": {"cell_A": [[0.0, 9.187, 0.0], [-12.167, 0.0, 0.0], [0.0, 0.0, 48.0]], "symbols": "N Cs Cs N N N N N N Cs Cs N N N N N N Cs Cs N N N N N N Cs Cs N N N N N N Cs Cs N N N N N N Cs Cs N N N N N N Cs Cs N N N N N N Cs Cs N N N N N N Cs Cs N N N N N N Cs Cs N N N N N N Cs Cs N N N N N N Cs Cs N N N N N O O O Hf Hf O O Hf Hf O O O O O O Hf Hf O O Hf Hf O O O O O O Hf Hf O O Hf Hf O O O O O O Hf Hf O O Hf Hf O O O O O O Hf Hf O O Hf Hf O O O O O O Hf Hf O O Hf Hf O O O O O O Hf Hf O O Hf Hf O O O O O O Hf Hf O O Hf Hf O O O O O O Hf Hf O O Hf Hf O O O O O O Hf Hf O O Hf Hf O O O O O O Hf Hf O O Hf Hf O O O O O O Hf Hf O O Hf Hf O O O O O O Hf Hf O O Hf Hf O O O O O O Hf Hf O O Hf Hf O O O O O O Hf Hf O O Hf Hf O O O", "substrate_atoms": 96, "positions_from_the_learned_potential_A": [[-4.32, 2.31, 6.82], [-2.36, 4.63, 6.89], [-2.37, 9.16, 6.88], [-5.42, 2.31, 7.22], [-5.4, 6.89, 6.96], [-5.4, 5.72, 6.98], [-5.4, 8.07, 6.94], [-0.44, 2.3, 7.64], [-1.88, 6.9, 9.11], [-5.78, 0.02, 9.93], [-5.78, 4.58, 9.94], [-2.74, 6.9, 9.92], [-2.74, 2.29, 9.9], [-2.73, 1.11, 9.91], [-2.74, 3.46, 9.91], [-3.59, 6.89, 10.72], [-5.22, 2.3, 12.2], [-3.07, 4.59, 12.97], [-3.07, 0.0, 12.97], [-0.03, 2.3, 12.97], [-0.03, 6.89, 12.97], [-0.03, 5.71, 12.97], [-0.03, 8.07, 12.97], [-0.92, 2.3, 13.75], [-2.6, 6.89, 15.21], [-0.45, 0.0, 15.98], [-0.45, 4.59, 15.98], [-3.5, 6.89, 15.98], [-3.5, 2.3, 15.98], [-3.5, 1.11, 15.98], [-3.5, 3.48, 15.98], [-4.39, 6.89, 16.76], [-5.99, 2.32, 18.24], [-3.79, 4.59, 19.05], [-3.87, 0.01, 18.94], [-0.82, 2.34, 18.98], [-0.76, 6.85, 19.08], [-0.73, 5.68, 19.11], [-0.8, 8.03, 19.04], [-1.71, 2.35, 19.76], [-3.22, 6.9, 21.32], [-1.22, 0.1, 21.86], [-0.85, 4.48, 22.27], [-4.12, 7.08, 22.03], [-4.17, 2.45, 22.22], [-4.61, 1.57, 21.61], [-3.74, 3.39, 22.78], [-5.06, 7.25, 22.71], [-10.41, 2.31, 6.82], [-8.45, 4.63, 6.89], [-8.45, 9.16, 6.88], [-11.5, 2.31, 7.22], [-11.49, 6.89, 6.96], [-11.48, 5.72, 6.98], [-11.49, 8.07, 6.94], [-6.52, 2.3, 7.64], [-7.97, 6.9, 9.11], [-11.86, 0.02, 9.93], [-11.87, 4.58, 9.94], [-8.82, 6.9, 9.92], [-8.82, 2.29, 9.9], [-8.82, 1.11, 9.91], [-8.82, 3.46, 9.91], [-9.67, 6.89, 10.72], [-11.3, 2.3, 12.2], [-9.15, 4.59, 12.97], [-9.15, 0.0, 12.97], [-6.11, 2.3, 12.97], [-6.11, 6.89, 12.97], [-6.11, 5.71, 12.97], [-6.11, 8.07, 12.97], [-7.0, 2.3, 13.75], [-8.68, 6.89, 15.21], [-6.54, 0.0, 15.98], [-6.54, 4.59, 15.98], [-9.58, 6.89, 15.98], [-9.58, 2.3, 15.98], [-9.58, 1.11, 15.98], [-9.58, 3.48, 15.98], [-10.47, 6.89, 16.76], [-12.11, 2.32, 18.2], [-9.87, 4.51, 19.07], [-9.95, 0.06, 18.95], [-6.85, 2.29, 19.05], [-6.88, 6.89, 19.06], [-6.86, 5.71, 19.01], [-6.91, 8.06, 19.1], [-7.71, 2.26, 19.85], [-9.49, 6.89, 21.26], [-7.36, 9.08, 22.0], [-6.81, 4.62, 22.14], [-10.38, 6.97, 22.01], [-10.15, 2.81, 22.06], [-10.69, 1.97, 21.48], [-9.62, 3.71, 22.62], [-11.31, 7.06, 22.73], [-6.77, 6.68, 41.18], [-3.32, 5.55, 41.12], [-4.59, 8.18, 40.99], [-8.63, 7.27, 40.73], [-6.79, 4.35, 40.71], [-8.94, 0.18, 40.64], [-6.22, 0.36, 39.8], [-5.72, 7.46, 39.45], [-7.83, 1.5, 39.39], [-5.8, 5.3, 39.13], [-7.81, 7.4, 38.98], [-3.7, 6.76, 38.99], [-8.69, 0.45, 37.63], [-5.44, 8.37, 37.57], [-6.58, 1.86, 37.47], [-6.59, 4.18, 37.3], [-8.71, 7.3, 37.16], [-6.99, 6.11, 36.73], [-4.15, 6.36, 36.24], [-7.7, 1.23, 35.77], [-5.74, 7.48, 35.64], [-7.79, 8.26, 35.55], [-5.7, 4.13, 35.41], [-5.67, 0.46, 35.39], [-6.58, 6.45, 34.0], [-3.33, 5.19, 33.96], [-4.47, 7.85, 33.87], [-8.57, 7.12, 33.72], [-6.58, 4.12, 33.6], [-8.93, 9.05, 33.12], [-6.09, 0.11, 32.63], [-5.59, 7.23, 32.17], [-7.68, 1.23, 32.04], [-5.68, 5.07, 31.94], [-7.64, 7.07, 31.81], [-3.56, 6.46, 31.79], [-8.53, 0.2, 30.39], [-5.27, 8.13, 30.35], [-6.41, 1.6, 30.26], [-6.46, 3.93, 30.11], [-8.52, 7.05, 30.0], [-6.81, 5.86, 29.54], [-3.96, 6.14, 28.98], [-7.54, 0.91, 28.64], [-5.58, 7.25, 28.43], [-7.61, 8.01, 28.38], [-5.53, 3.92, 28.18], [-5.5, 0.19, 28.13], [-6.43, 6.21, 26.78], [-7.16, 1.9, 26.88], [-4.34, 7.62, 26.57], [-8.41, 6.81, 26.28], [-6.45, 3.94, 26.37], [-8.75, 8.8, 25.89], [-5.9, 9.14, 25.07], [-5.44, 6.89, 24.93], [-7.55, 1.15, 25.16], [-5.49, 4.83, 24.84], [-7.38, 6.84, 24.51], [-3.36, 6.05, 24.58], [-2.71, 0.55, 41.18], [-11.43, 8.61, 41.12], [-0.53, 2.05, 40.99], [-4.58, 1.14, 40.73], [-2.73, 7.41, 40.71], [-4.88, 3.24, 40.64], [-2.16, 3.42, 39.8], [-1.67, 1.34, 39.45], [-3.77, 4.57, 39.39], [-1.75, 8.36, 39.13], [-3.75, 1.28, 38.98], [-11.82, 0.63, 38.99], [-4.63, 3.51, 37.63], [-1.38, 2.24, 37.57], [-2.53, 4.92, 37.47], [-2.53, 7.24, 37.3], [-4.66, 1.18, 37.16], [-2.93, 9.17, 36.73], [-0.09, 0.23, 36.24], [-3.65, 4.29, 35.77], [-1.68, 1.36, 35.64], [-3.73, 2.13, 35.55], [-1.64, 7.19, 35.41], [-1.62, 3.52, 35.39], [-2.53, 0.33, 34.0], [-11.44, 8.25, 33.96], [-0.41, 1.72, 33.87], [-4.51, 0.99, 33.72], [-2.52, 7.18, 33.6], [-4.87, 2.92, 33.12], [-2.04, 3.17, 32.63], [-1.53, 1.1, 32.17], [-3.63, 4.29, 32.04], [-1.62, 8.13, 31.94], [-3.59, 0.94, 31.81], [-11.67, 0.33, 31.79], [-4.47, 3.27, 30.39], [-1.22, 2.0, 30.35], [-2.36, 4.66, 30.26], [-2.4, 7.0, 30.11], [-4.47, 0.93, 30.0], [-2.76, 8.92, 29.56], [-12.09, 9.16, 29.04], [-3.47, 4.0, 28.6], [-1.52, 1.13, 28.5], [-3.56, 1.89, 28.37], [-1.47, 6.94, 28.17], [-1.45, 3.27, 28.18], [-2.37, 0.07, 26.86], [-3.06, 4.84, 26.78], [-0.27, 1.51, 26.77], [-4.35, 0.69, 26.3], [-2.4, 6.84, 26.32], [-4.76, 2.66, 25.89], [-1.8, 2.93, 25.17], [-1.42, 0.76, 25.21], [-3.55, 4.05, 24.95], [-1.44, 7.87, 24.84], [-3.29, 0.72, 24.58], [-11.64, 0.15, 24.63], [-10.83, 3.61, 41.18], [-7.37, 2.49, 41.12], [-8.65, 5.12, 40.99], [-0.52, 4.21, 40.73], [-10.85, 1.29, 40.71], [-0.83, 6.3, 40.64], [-10.27, 6.48, 39.8], [-9.78, 4.4, 39.45], [-11.88, 7.63, 39.39], [-9.86, 2.23, 39.13], [-11.86, 4.34, 38.98], [-7.76, 3.69, 38.99], [-0.58, 6.57, 37.63], [-9.49, 5.31, 37.57], [-10.64, 7.99, 37.47], [-10.64, 1.11, 37.3], [-0.6, 4.24, 37.16], [-11.04, 3.05, 36.73], [-8.2, 3.3, 36.24], [-11.76, 7.35, 35.77], [-9.79, 4.42, 35.64], [-11.84, 5.19, 35.55], [-9.75, 1.07, 35.41], [-9.73, 6.58, 35.39], [-10.64, 3.39, 34.0], [-7.38, 2.13, 33.96], [-8.52, 4.79, 33.87], [-0.46, 4.06, 33.72], [-10.63, 1.05, 33.6], [-0.82, 5.98, 33.12], [-10.15, 6.24, 32.63], [-9.65, 4.17, 32.17], [-11.74, 7.36, 32.04], [-9.73, 2.01, 31.94], [-11.7, 4.01, 31.81], [-7.62, 3.4, 31.79], [-0.42, 6.33, 30.39], [-9.33, 5.07, 30.35], [-10.47, 7.72, 30.26], [-10.51, 0.87, 30.11], [-0.41, 3.99, 30.0], [-10.87, 2.8, 29.54], [-8.03, 3.07, 29.03], [-11.59, 7.07, 28.59], [-9.62, 4.19, 28.43], [-11.67, 4.94, 28.34], [-9.58, 0.83, 28.19], [-9.55, 6.33, 28.14], [-10.47, 3.14, 26.8], [-11.19, 7.99, 26.77], [-8.41, 4.56, 26.61], [-0.29, 3.78, 26.4], [-10.51, 0.82, 26.36], [-0.6, 5.74, 25.85], [-9.95, 6.01, 25.12], [-9.58, 3.82, 24.96], [-11.64, 7.24, 24.97], [-9.51, 1.73, 24.84], [-11.51, 3.71, 24.61], [-7.45, 3.09, 24.59]], "relaxed_positions_A": [[-4.32, 2.31, 6.82], [-2.36, 4.63, 6.89], [-2.37, 9.16, 6.88], [-5.42, 2.31, 7.22], [-5.4, 6.89, 6.96], [-5.4, 5.72, 6.98], [-5.4, 8.07, 6.94], [-0.44, 2.3, 7.64], [-1.88, 6.9, 9.11], [-5.78, 0.02, 9.93], [-5.78, 4.58, 9.94], [-2.74, 6.9, 9.92], [-2.74, 2.29, 9.9], [-2.73, 1.11, 9.91], [-2.74, 3.46, 9.91], [-3.59, 6.89, 10.72], [-5.22, 2.3, 12.2], [-3.07, 4.59, 12.97], [-3.07, 0.0, 12.97], [-0.03, 2.3, 12.97], [-0.03, 6.89, 12.97], [-0.03, 5.71, 12.97], [-0.03, 8.07, 12.97], [-0.92, 2.3, 13.75], [-2.6, 6.89, 15.21], [-0.45, 0.0, 15.98], [-0.45, 4.59, 15.98], [-3.5, 6.89, 15.98], [-3.5, 2.3, 15.98], [-3.5, 1.11, 15.98], [-3.5, 3.48, 15.98], [-4.39, 6.89, 16.76], [-6.03, 2.3, 18.21], [-3.83, 4.53, 19.07], [-3.93, -0.01, 18.95], [-0.87, 2.3, 18.94], [-0.8, 6.83, 19.05], [-0.75, 5.66, 19.1], [-0.86, 8.01, 19.0], [-1.76, 2.29, 19.71], [-3.3, 6.84, 21.23], [-1.33, 0.05, 21.87], [-0.85, 4.4, 22.26], [-4.18, 7.06, 21.95], [-4.23, 2.48, 22.17], [-4.7, 1.6, 21.58], [-3.75, 3.41, 22.73], [-5.11, 7.29, 22.65], [-10.41, 2.31, 6.82], [-8.45, 4.63, 6.89], [-8.45, 9.16, 6.88], [-11.5, 2.31, 7.22], [-11.49, 6.89, 6.96], [-11.48, 5.72, 6.98], [-11.49, 8.07, 6.94], [-6.52, 2.3, 7.64], [-7.97, 6.9, 9.11], [-11.86, 0.02, 9.93], [-11.87, 4.58, 9.94], [-8.82, 6.9, 9.92], [-8.82, 2.29, 9.9], [-8.82, 1.11, 9.91], [-8.82, 3.46, 9.91], [-9.67, 6.89, 10.72], [-11.3, 2.3, 12.2], [-9.15, 4.59, 12.97], [-9.15, 0.0, 12.97], [-6.11, 2.3, 12.97], [-6.11, 6.89, 12.97], [-6.11, 5.71, 12.97], [-6.11, 8.07, 12.97], [-7.0, 2.3, 13.75], [-8.68, 6.89, 15.21], [-6.54, 0.0, 15.98], [-6.54, 4.59, 15.98], [-9.58, 6.89, 15.98], [-9.58, 2.3, 15.98], [-9.58, 1.11, 15.98], [-9.58, 3.48, 15.98], [-10.47, 6.89, 16.76], [-12.14, 2.31, 18.17], [-9.9, 4.46, 19.08], [-10.01, 0.05, 18.95], [-6.89, 2.26, 19.02], [-6.93, 6.88, 19.02], [-6.89, 5.7, 18.99], [-6.97, 8.06, 19.06], [-7.75, 2.23, 19.82], [-9.61, 6.87, 21.17], [-7.5, 9.04, 22.01], [-6.8, 4.64, 22.13], [-10.48, 6.94, 21.94], [-10.16, 2.8, 22.03], [-10.7, 1.93, 21.48], [-9.62, 3.72, 22.55], [-11.4, 7.02, 22.68], [-6.76, 6.71, 41.13], [-3.31, 5.58, 41.08], [-4.58, 8.21, 40.95], [-8.63, 7.3, 40.69], [-6.78, 4.38, 40.66], [-8.93, 0.21, 40.6], [-6.21, 0.38, 39.76], [-5.72, 7.49, 39.4], [-7.82, 1.53, 39.34], [-5.8, 5.33, 39.08], [-7.8, 7.43, 38.93], [-3.7, 6.79, 38.94], [-8.68, 0.48, 37.58], [-5.43, 8.4, 37.52], [-6.58, 1.89, 37.43], [-6.58, 4.2, 37.25], [-8.71, 7.33, 37.12], [-6.98, 6.14, 36.68], [-4.14, 6.39, 36.19], [-7.69, 1.26, 35.73], [-5.73, 7.51, 35.59], [-7.78, 8.29, 35.5], [-5.69, 4.16, 35.37], [-5.66, 0.49, 35.34], [-6.58, 6.48, 33.95], [-3.32, 5.22, 33.91], [-4.46, 7.88, 33.82], [-8.56, 7.15, 33.67], [-6.57, 4.14, 33.55], [-8.92, 9.08, 33.08], [-6.08, 0.14, 32.59], [-5.58, 7.26, 32.12], [-7.67, 1.26, 31.99], [-5.67, 5.1, 31.9], [-7.64, 7.1, 31.76], [-3.55, 6.49, 31.74], [-8.52, 0.23, 30.35], [-5.27, 8.16, 30.31], [-6.41, 1.63, 30.22], [-6.45, 3.96, 30.07], [-8.52, 7.08, 29.95], [-6.81, 5.89, 29.48], [-3.96, 6.15, 28.94], [-7.53, 0.94, 28.6], [-5.57, 7.27, 28.39], [-7.61, 8.04, 28.33], [-5.52, 3.93, 28.14], [-5.5, 0.22, 28.08], [-6.43, 6.24, 26.73], [-7.17, 1.93, 26.83], [-4.33, 7.64, 26.54], [-8.41, 6.84, 26.24], [-6.45, 3.96, 26.33], [-8.73, 8.82, 25.84], [-5.9, 9.15, 25.05], [-5.44, 6.91, 24.9], [-7.54, 1.17, 25.12], [-5.49, 4.85, 24.8], [-7.38, 6.85, 24.46], [-3.37, 6.07, 24.53], [-2.71, 0.58, 41.13], [-11.42, 8.64, 41.08], [-0.53, 2.08, 40.95], [-4.57, 1.17, 40.69], [-2.73, 7.44, 40.66], [-4.88, 3.27, 40.6], [-2.15, 3.45, 39.76], [-1.66, 1.37, 39.4], [-3.76, 4.6, 39.34], [-1.74, 8.39, 39.08], [-3.74, 1.31, 38.93], [-11.81, 0.66, 38.94], [-4.62, 3.54, 37.58], [-1.37, 2.27, 37.52], [-2.52, 4.95, 37.43], [-2.53, 7.27, 37.25], [-4.65, 1.2, 37.12], [-2.92, 9.2, 36.68], [-0.08, 0.26, 36.19], [-3.64, 4.32, 35.73], [-1.67, 1.39, 35.59], [-3.72, 2.16, 35.5], [-1.64, 7.22, 35.37], [-1.61, 3.55, 35.34], [-2.52, 0.36, 33.95], [-11.43, 8.28, 33.91], [-0.4, 1.75, 33.82], [-4.51, 1.02, 33.67], [-2.51, 7.21, 33.55], [-4.86, 2.95, 33.08], [-2.03, 3.2, 32.59], [-1.53, 1.13, 32.12], [-3.62, 4.32, 31.99], [-1.61, 8.16, 31.9], [-3.58, 0.97, 31.76], [-11.66, 0.36, 31.74], [-4.47, 3.3, 30.35], [-1.21, 2.03, 30.31], [-2.35, 4.69, 30.22], [-2.4, 7.02, 30.07], [-4.46, 0.96, 29.95], [-2.76, 8.95, 29.5], [-12.1, 9.18, 28.99], [-3.47, 4.03, 28.56], [-1.51, 1.15, 28.46], [-3.57, 1.91, 28.31], [-1.46, 6.95, 28.12], [-1.45, 3.3, 28.14], [-2.37, 0.1, 26.83], [-3.07, 4.87, 26.73], [-0.26, 1.54, 26.73], [-4.34, 0.72, 26.27], [-2.4, 6.86, 26.29], [-4.76, 2.68, 25.84], [-1.8, 2.96, 25.14], [-1.41, 0.78, 25.17], [-3.55, 4.07, 24.92], [-1.45, 7.89, 24.82], [-3.28, 0.75, 24.53], [-11.64, 0.15, 24.58], [-10.82, 3.64, 41.13], [-7.36, 2.52, 41.08], [-8.64, 5.15, 40.95], [-0.52, 4.24, 40.69], [-10.84, 1.32, 40.66], [-0.82, 6.33, 40.6], [-10.26, 6.51, 39.76], [-9.77, 4.43, 39.4], [-11.88, 7.66, 39.34], [-9.85, 2.26, 39.08], [-11.85, 4.37, 38.93], [-7.75, 3.72, 38.94], [-0.57, 6.6, 37.58], [-9.49, 5.34, 37.52], [-10.63, 8.02, 37.43], [-10.64, 1.14, 37.25], [-0.6, 4.27, 37.12], [-11.03, 3.08, 36.68], [-8.19, 3.33, 36.19], [-11.75, 7.38, 35.73], [-9.78, 4.45, 35.59], [-11.84, 5.22, 35.5], [-9.75, 1.1, 35.37], [-9.72, 6.61, 35.34], [-10.63, 3.42, 33.95], [-7.38, 2.16, 33.91], [-8.52, 4.82, 33.82], [-0.45, 4.09, 33.67], [-10.63, 1.08, 33.55], [-0.81, 6.01, 33.08], [-10.14, 6.26, 32.59], [-9.64, 4.19, 32.12], [-11.73, 7.39, 31.99], [-9.73, 2.04, 31.9], [-11.69, 4.03, 31.76], [-7.61, 3.43, 31.74], [-0.41, 6.36, 30.35], [-9.32, 5.1, 30.31], [-10.46, 7.75, 30.22], [-10.51, 0.9, 30.07], [-0.4, 4.02, 29.95], [-10.87, 2.82, 29.48], [-8.04, 3.09, 28.99], [-11.58, 7.1, 28.55], [-9.61, 4.22, 28.4], [-11.67, 4.97, 28.29], [-9.58, 0.85, 28.14], [-9.54, 6.36, 28.09], [-10.46, 3.16, 26.76], [-11.18, 8.0, 26.73], [-8.4, 4.58, 26.57], [-0.28, 3.81, 26.37], [-10.5, 0.84, 26.31], [-0.6, 5.76, 25.8], [-9.95, 6.03, 25.07], [-9.58, 3.83, 24.93], [-11.64, 7.25, 24.94], [-9.5, 1.75, 24.8], [-11.51, 3.72, 24.57], [-7.45, 3.11, 24.53]], "largest_force_eV_per_A": 0.048}, "notes_on_the_results": {"warnings": ["The slab of HfO₂ carries a field, by which its levels are put 0.36 eV lower at the interface than in its middle. The values are less sure for that."]}, "run_times": ["structure search with the learned potential PET-MAD and D3 (276 atoms): 1,162 s on 16 vCPUs (AMD EPYC).", "r²SCAN+rVV10 potentials and edges of a bulk crystal in our DFT code, 2 runs (8 to 12 atoms): 6 to 10 s each on 16 vCPUs (AMD EPYC, Intel Xeon).", "HSE06 band edges of a bulk crystal in our DFT code, 2 runs (8 to 12 atoms): 7 to 11 s each on 16 vCPUs (AMD EPYC).", "r²SCAN+rVV10 relaxation of a slab in our DFT code, 5 runs (96 to 276 atoms): 87 to 3,303 s each on 16 vCPUs (Intel Xeon).", "r²SCAN+rVV10 single point of a slab in our DFT code, 5 runs (96 to 276 atoms): 66 to 478 s each on 16 vCPUs (Intel Xeon)."]}